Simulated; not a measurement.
{"material": "F-43m ZnTe(100) on P6₃mc AlN(10-10)", "family": "junctions of semiconductors and insulators", "design": {"substrate": "AlN", "film": "ZnTe", "fit": 1}, "method": "One abrupt interface between two stoichiometric slabs in vacuum, at 0 K, with the film strained to the substrate. Indices are on the axes of each space group's standard setting. Each crystal was relaxed beforehand in r²SCAN+rVV10 in VASP. The learned potential PET-MAD ranked its faces and endings, and with D3 chose the arrangement, and but for magnetic metals and some other magnets set the film's thinning and inner displacements and each slab's far face, which DFT holds as they are. r²SCAN+rVV10 in our DFT code (PAW, 480 eV, dipole correction) relaxed up to 6 Å on each side of the interface, and the same atoms of each slab alone, for up to three pairs of endings. The values are those of the pair with the highest work of separation less the cost of its two cuts, which is the potential's less what the bare slabs gain in DFT. Band edges are those of the unstrained bulk crystals in HSE06, plus any spin–orbit shift from r²SCAN in VASP, lined up by the atoms' potentials in each slab's middle, and followed to the interface along any field there.", "check_against_measurements": {"summary": "The valence offsets were compared with published measurements on 103 pairs, whatever face was measured, and the conduction offsets on 40, many of them derived from measured gaps. They were 0.91 and 0.93 eV off (root mean square). Half of the valence offsets were within 0.38 eV, but 19 missed by over 1 eV, and the worst by 3.9 eV. Sorted afterwards, those with a face that is said to be made neutral by a partly filled plane, or with a warning of a field, did no better than predicting no change, and those with a gap of over 6 eV were about 1.2 eV off. The work and the dipole are unchecked. About a fifth of the library was added after this comparison: most of its magnets, ordered alloys and semimetals, every crystal of over 24 atoms, and those with Pr, Nd or a noble gas.", "properties": {"valence offset": {"bar": "missed, with a mean error in a change of 0.92 eV, against a bar of 0.35 and 1.76 for predicting no change", "least_change_taken_as_resolved": "0.95 eV"}, "conduction offset": {"bar": "missed, with a mean error in a change of 0.70 eV, against a bar of 0.35 and 1.42 for predicting no change", "least_change_taken_as_resolved": "0.95 eV"}}}, "known_limit": "Our DFT code often warns that a k-mesh, which is shifted off Γ, lacks the crystal's symmetry. For 107 bulk crystals with that warning, the HSE06 gaps were within 0.1 eV of VASP's. Its effect on the slabs is untested.", "warnings": ["Nothing tests how far the two crystals would react in time, or whether this interface could be grown. Other faces, endings or oxygen contents can give very different values."], "caution": "Some of these results are doubtful; see the notes after them.", "substrate": {"formula": "AlN", "space_group": "P6_3mc", "lattice_lengths_A": [3.102, 3.102, 4.972], "face": "(10-10)", "cells_in_the_ending": 1, "outer_planes_before_relaxing": "AlN, AlN at 0.9 Å, AlN at 2.7 Å", "on_the_relaxed_bare_face": "each element's outermost atom lies at a depth of 0.0 Å for N and 0.2 Å for Al", "hse06_gap_eV": 5.64, "r2scan_rvv10_gap_without_spin_orbit_coupling_eV": 4.88, "spin_orbit_coupling_included": false, "bare_ionisation_energy_eV": 6.85, "bare_electron_affinity_eV": 1.21}, "film": {"formula": "ZnTe", "space_group": "F-43m", "lattice_lengths_A": [6.085, 6.085, 6.085], "face": "(100)", "cells_in_the_ending": 2, "outer_planes_before_relaxing": "Zn, Te₂ at 1.5 Å", "on_the_relaxed_bare_face": "each element's outermost atom lies at a depth of 0.0 Å for Zn and 0.0 Å for Te", "note": "The lattice lengths are the unstrained crystal's, and the bare levels the strained film's.", "hse06_gap_eV": 2.03, "r2scan_rvv10_gap_without_spin_orbit_coupling_eV": 1.83, "spin_orbit_coupling_included": true, "bare_ionisation_energy_eV": 5.15, "bare_electron_affinity_eV": 3.12}, "fit": "6 cells of ZnTe(100) on 7 of AlN(10-10), with [010] along [1-21-3], in 107.9 Å² and 268 atoms; the film is strained by +1.0% and −3.8% in the plane and +1.6% along its normal", "values": {"valence_offset_eV": 2.12, "conduction_offset_eV": -1.49, "work_of_separation_J_per_m2": 0.84, "shortest_distance_across_A": 1.98, "interface_dipole_eV": 0.42, "alignment": "straddling (type I), with the lower conduction edge in ZnTe and the higher valence edge in ZnTe"}, "standard_errors": {}, "definitions": {"valence_offset_eV": "The film's valence edge less the substrate's.", "conduction_offset_eV": "The film's conduction edge less the substrate's.", "work_of_separation_J_per_m2": "The energy to part the interface into two relaxed slabs, with the film still strained.", "shortest_distance_across_A": "The shortest distance between an atom of the substrate and one of the film.", "interface_dipole_eV": "How far joining raises the film's levels against the substrate's, from where a common vacuum level puts them."}, "search": ["the learned potential PET-MAD, with D3's dispersion, relaxed 32 placings of 2 pairs of endings, and has a work of separation of 0.88 J/m² for this one", "AlN ends, before relaxing and in one cell of its face, in AlN, AlN at 0.9 Å, AlN at 2.7 Å", "ZnTe(100) is made neutral by a partly filled outer plane, and ends, before relaxing and in 2 cells of its face, in Zn, Te₂ at 1.5 Å"], "other_endings": ["in the same DFT with ZnTe ending in Te, Zn₂ at 1.5 Å, which ranks 0.75 J/m² behind: valence offset +0.76 eV, conduction offset −2.85 eV, dipole +0.09 eV and work of separation 0.31 J/m², with a bare ionisation energy of 6.18 eV for ZnTe and Te–N nearest across (its joined cell's furthest atom, of Te, moved 1.05 Å)"], "bonding": "shortest distance across 1.98 Å (Zn–N, the film's atom first); contacts within 1.17 times their covalent radii and 0.7 Å of both atoms' shortest: Zn–N 3.7 per nm² at 1.98–2.19 Å, Zn–Al 1.9 per nm² at 2.53–2.59 Å, Te–Al 3.7 per nm² at 2.81–3.00 Å", "structure": {"cell_A": [[3.102, 4.972, 0.0], [-15.508, 9.944, 0.0], [0.0, 0.0, 50.4]], "symbols": "Al N Al N Al N Al N Al N Al N Al N Al N Al N Al N Al N Al N Al N Al N Al N Al N Al N Al N Al N Al N Al N Al N Al N Al N Al N Al N Al N Al N Al N Al N Al N Al N Al N Al N Al N Al N Al N Al N Al N Al N Al N Al N Al N Al N Al N Al N Al N Al N Al N Al N Al N Al N Al N Al N Al N Al N Al N Al N Al N Al N Al N Al N Al N Al N Al N Al N Al N Al N Al N Al N Al N Al N Al N Al N Al N Al N Al N Al N Al N Al N Al N Al N Al N Al N Al N Al N Al N Al N Al N Al N Al N Al N Al N Al N Al N Al N Al N Al N Zn Te Te Zn Zn Te Te Zn Zn Te Te Zn Zn Te Te Zn Zn Te Te Zn Zn Te Te Zn Zn Te Te Zn Zn Te Te Zn Zn Te Te Zn Zn Te Te Zn Zn Te Te Zn Zn Te Te Zn Zn Te Te Zn Zn Te Te Zn Zn Te Te Zn Zn Te Te Zn Zn Te Te Zn Zn Te Te Zn", "substrate_atoms": 196, "positions_from_the_learned_potential_A": [[-12.41, 9.81, 7.74], [-12.41, 8.06, 7.55], [-10.86, 12.45, 8.31], [-10.86, 10.55, 8.38], [-13.96, 9.92, 10.22], [-10.86, 13.01, 10.19], [-12.41, 12.43, 11.07], [-12.41, 10.53, 11.07], [-12.41, 9.94, 12.87], [-12.41, 8.04, 12.87], [-10.86, 12.42, 13.76], [-10.86, 10.52, 13.76], [-13.96, 9.94, 15.55], [-10.86, 13.01, 15.55], [-12.41, 12.42, 16.45], [-12.41, 10.52, 16.45], [-12.41, 9.94, 18.24], [-12.41, 8.04, 18.24], [-10.86, 12.42, 19.13], [-10.86, 10.52, 19.13], [-13.96, 9.93, 20.9], [-10.85, 13.01, 20.91], [-12.41, 12.43, 21.75], [-12.4, 10.54, 21.75], [-12.41, 9.96, 23.51], [-12.41, 8.08, 23.58], [-10.86, 12.38, 24.27], [-10.93, 10.59, 24.47], [-9.31, 9.81, 7.74], [-9.31, 8.06, 7.55], [-10.86, 7.48, 8.31], [-7.76, 10.55, 8.38], [-10.86, 9.92, 10.22], [-10.86, 8.04, 10.19], [-9.31, 12.43, 11.07], [-9.31, 10.53, 11.07], [-9.3, 9.94, 12.87], [-9.3, 8.04, 12.87], [-10.86, 7.45, 13.76], [-7.75, 10.52, 13.76], [-10.86, 9.94, 15.55], [-10.86, 8.04, 15.55], [-9.3, 12.42, 16.45], [-9.3, 10.52, 16.45], [-9.3, 9.94, 18.24], [-9.3, 8.04, 18.24], [-10.86, 7.45, 19.13], [-7.75, 10.52, 19.13], [-10.85, 9.94, 20.9], [-10.86, 8.05, 20.92], [-9.3, 12.41, 21.77], [-9.33, 10.53, 21.81], [-9.34, 10.02, 23.67], [-9.36, 8.14, 23.64], [-10.9, 7.41, 24.44], [-7.76, 10.6, 24.37], [-6.21, 4.84, 7.74], [-3.1, 8.06, 7.55], [-4.65, 7.48, 8.31], [-4.65, 5.58, 8.38], [-4.65, 9.92, 10.22], [-4.65, 8.04, 10.19], [-6.2, 7.46, 11.07], [-6.2, 5.56, 11.07], [-6.2, 4.96, 12.87], [-3.1, 8.04, 12.87], [-4.65, 7.45, 13.76], [-4.65, 5.55, 13.76], [-4.65, 9.94, 15.55], [-4.65, 8.04, 15.55], [-6.2, 7.45, 16.45], [-6.2, 5.55, 16.45], [-6.2, 4.96, 18.24], [-3.1, 8.04, 18.24], [-4.65, 7.45, 19.13], [-4.65, 5.55, 19.13], [-7.75, 4.99, 20.93], [-4.63, 8.04, 20.94], [-6.19, 7.47, 21.8], [-6.21, 5.56, 21.85], [-6.19, 5.02, 23.7], [-3.08, 8.06, 23.69], [-4.64, 7.33, 24.27], [-4.64, 5.58, 24.47], [-6.21, 9.81, 7.74], [-6.2, 8.06, 7.55], [-7.75, 7.48, 8.31], [-7.76, 5.58, 8.38], [-7.76, 9.92, 10.22], [-7.76, 8.04, 10.19], [-9.31, 7.46, 11.07], [-6.2, 10.53, 11.07], [-6.2, 9.94, 12.87], [-6.2, 8.04, 12.87], [-7.75, 7.45, 13.76], [-7.75, 5.55, 13.76], [-7.75, 9.94, 15.55], [-7.75, 8.04, 15.55], [-9.3, 7.45, 16.45], [-6.2, 10.52, 16.45], [-6.2, 9.94, 18.24], [-6.2, 8.04, 18.24], [-7.75, 7.45, 19.13], [-7.75, 5.55, 19.13], [-7.75, 9.97, 20.94], [-7.75, 8.06, 20.95], [-9.31, 7.48, 21.81], [-6.18, 10.57, 21.81], [-6.18, 10.09, 23.65], [-6.13, 8.18, 23.61], [-7.74, 7.68, 24.34], [-7.74, 5.82, 24.47], [-3.1, 4.84, 7.74], [-3.1, 3.09, 7.55], [-1.55, 7.48, 8.31], [-1.55, 5.58, 8.38], [-4.65, 4.95, 10.22], [-4.65, 3.06, 10.19], [-3.1, 7.46, 11.07], [-3.1, 5.56, 11.07], [-3.1, 4.96, 12.87], [-3.1, 3.07, 12.87], [-1.55, 7.45, 13.76], [-1.55, 5.55, 13.76], [-4.65, 4.96, 15.55], [-4.65, 3.07, 15.55], [-3.1, 7.45, 16.45], [-3.1, 5.55, 16.45], [-3.1, 4.96, 18.24], [-3.1, 3.07, 18.24], [-1.55, 7.45, 19.13], [-1.55, 5.55, 19.13], [-4.66, 4.97, 20.94], [-4.65, 3.07, 20.95], [-3.09, 7.43, 21.81], [-3.1, 5.53, 21.84], [-3.15, 4.88, 23.65], [-3.14, 2.97, 23.72], [-1.59, 7.25, 24.46], [-1.54, 5.4, 24.44], [-12.41, 14.78, 7.74], [-12.41, 13.03, 7.55], [1.55, 2.5, 8.31], [-13.96, 10.55, 8.38], [1.55, 4.95, 10.22], [1.55, 3.06, 10.19], [-0.0, 2.49, 11.07], [-0.0, 0.59, 11.07], [-12.41, 14.91, 12.87], [-12.41, 13.01, 12.87], [-13.96, 12.42, 13.76], [-13.96, 10.52, 13.76], [1.55, 4.96, 15.55], [1.55, 3.07, 15.55], [0.0, 2.48, 16.45], [0.0, 0.58, 16.45], [-12.41, 14.91, 18.24], [-12.41, 13.01, 18.24], [-13.96, 12.42, 19.13], [-13.96, 10.52, 19.13], [1.56, 4.96, 20.93], [1.54, 3.07, 20.93], [0.0, 2.43, 21.8], [0.03, 0.55, 21.81], [-15.46, 9.93, 23.66], [-12.39, 13.02, 23.55], [-13.91, 12.39, 24.41], [-13.87, 10.54, 24.5], [-0.0, 4.84, 7.74], [-0.0, 3.09, 7.55], [-1.55, 2.5, 8.31], [1.55, 5.58, 8.38], [-1.55, 4.95, 10.22], [-1.55, 3.06, 10.19], [-3.1, 2.49, 11.07], [-0.0, 5.56, 11.07], [-0.0, 4.96, 12.87], [-0.0, 3.07, 12.87], [-1.55, 2.48, 13.76], [1.55, 5.55, 13.76], [-1.55, 4.96, 15.55], [-1.55, 3.07, 15.55], [-3.1, 2.48, 16.45], [0.0, 5.55, 16.45], [-0.0, 4.96, 18.24], [-0.0, 3.07, 18.24], [-1.55, 2.48, 19.13], [1.55, 5.55, 19.13], [-1.56, 4.94, 20.92], [-1.57, 3.04, 20.95], [-3.11, 2.43, 21.82], [-0.02, 5.52, 21.8], [0.02, 4.85, 23.57], [-0.02, 2.96, 23.65], [-1.55, 2.19, 24.4], [1.54, 5.38, 24.36], [-2.89, 8.0, 42.85], [-5.26, 7.51, 42.8], [-8.79, 6.84, 42.8], [-4.44, 5.52, 41.2], [-5.48, 9.66, 41.2], [-6.5, 5.09, 39.63], [-7.54, 9.26, 39.62], [-2.89, 8.01, 38.09], [-7.02, 7.18, 38.09], [-4.95, 7.59, 36.53], [-9.09, 6.76, 36.53], [-4.44, 5.52, 35.0], [-5.47, 9.66, 35.0], [-6.5, 5.11, 33.44], [-7.54, 9.25, 33.44], [-2.89, 8.01, 31.9], [-7.02, 7.18, 31.9], [-4.99, 7.61, 30.48], [-9.13, 6.7, 30.31], [-4.4, 5.63, 28.97], [-5.54, 9.53, 28.82], [-6.33, 4.57, 27.67], [-7.53, 8.77, 27.06], [-7.55, 6.19, 26.38], [2.28, 4.69, 42.85], [-0.09, 4.2, 42.8], [-3.62, 3.52, 42.8], [0.73, 2.2, 41.2], [-0.31, 6.35, 41.2], [-1.34, 1.78, 39.63], [-2.38, 5.95, 39.62], [2.28, 4.69, 38.09], [-1.85, 3.86, 38.09], [0.22, 4.28, 36.53], [-3.92, 3.45, 36.53], [0.73, 2.21, 35.0], [-0.3, 6.35, 35.0], [-1.34, 1.79, 33.44], [-2.37, 5.93, 33.44], [2.28, 4.69, 31.9], [-1.85, 3.86, 31.9], [0.23, 4.36, 30.31], [-3.88, 3.52, 30.44], [0.81, 2.29, 28.76], [-0.26, 6.51, 28.83], [-1.33, 2.12, 27.19], [-2.43, 6.44, 27.42], [-1.53, 4.5, 26.19], [-8.06, 11.32, 42.85], [-10.43, 10.83, 42.8], [-13.96, 10.15, 42.8], [-9.61, 8.83, 41.2], [-10.65, 12.98, 41.2], [-11.67, 8.4, 39.63], [-12.71, 12.58, 39.62], [-8.06, 11.32, 38.09], [-12.19, 10.49, 38.09], [-10.12, 10.91, 36.53], [-14.26, 10.08, 36.53], [-9.61, 8.84, 35.0], [-10.64, 12.98, 35.0], [-11.67, 8.42, 33.44], [-12.71, 12.56, 33.44], [-8.06, 11.32, 31.9], [-12.19, 10.49, 31.9], [-10.13, 10.85, 30.27], [-14.25, 10.08, 30.26], [-9.61, 8.74, 28.7], [-10.64, 12.92, 28.71], [-11.64, 8.21, 27.1], [-12.78, 12.85, 27.07], [-12.38, 10.45, 26.04]], "relaxed_positions_A": [[-12.41, 9.81, 7.74], [-12.41, 8.06, 7.55], [-10.86, 12.45, 8.31], [-10.86, 10.55, 8.38], [-13.96, 9.92, 10.22], [-10.86, 13.01, 10.19], [-12.41, 12.43, 11.07], [-12.41, 10.53, 11.07], [-12.41, 9.94, 12.87], [-12.41, 8.04, 12.87], [-10.86, 12.42, 13.76], [-10.86, 10.52, 13.76], [-13.96, 9.94, 15.55], [-10.86, 13.01, 15.55], [-12.41, 12.42, 16.45], [-12.41, 10.52, 16.45], [-12.41, 9.94, 18.24], [-12.41, 8.04, 18.24], [-10.86, 12.42, 19.13], [-10.86, 10.52, 19.13], [-13.96, 9.93, 20.9], [-10.85, 13.01, 20.91], [-12.41, 12.43, 21.77], [-12.41, 10.54, 21.75], [-12.41, 9.97, 23.52], [-12.42, 8.09, 23.58], [-10.86, 12.39, 24.3], [-10.93, 10.6, 24.48], [-9.31, 9.81, 7.74], [-9.31, 8.06, 7.55], [-10.86, 7.48, 8.31], [-7.76, 10.55, 8.38], [-10.86, 9.92, 10.22], [-10.86, 8.04, 10.19], [-9.31, 12.43, 11.07], [-9.31, 10.53, 11.07], [-9.3, 9.94, 12.87], [-9.3, 8.04, 12.87], [-10.86, 7.45, 13.76], [-7.75, 10.52, 13.76], [-10.86, 9.94, 15.55], [-10.86, 8.04, 15.55], [-9.3, 12.42, 16.45], [-9.3, 10.52, 16.45], [-9.3, 9.94, 18.24], [-9.3, 8.04, 18.24], [-10.86, 7.45, 19.13], [-7.75, 10.52, 19.13], [-10.85, 9.94, 20.91], [-10.86, 8.05, 20.92], [-9.3, 12.41, 21.78], [-9.33, 10.53, 21.81], [-9.34, 10.03, 23.67], [-9.37, 8.14, 23.63], [-10.9, 7.41, 24.44], [-7.76, 10.61, 24.35], [-6.21, 4.84, 7.74], [-3.1, 8.06, 7.55], [-4.65, 7.48, 8.31], [-4.65, 5.58, 8.38], [-4.65, 9.92, 10.22], [-4.65, 8.04, 10.19], [-6.2, 7.46, 11.07], [-6.2, 5.56, 11.07], [-6.2, 4.96, 12.87], [-3.1, 8.04, 12.87], [-4.65, 7.45, 13.76], [-4.65, 5.55, 13.76], [-4.65, 9.94, 15.55], [-4.65, 8.04, 15.55], [-6.2, 7.45, 16.45], [-6.2, 5.55, 16.45], [-6.2, 4.96, 18.24], [-3.1, 8.04, 18.24], [-4.65, 7.45, 19.13], [-4.65, 5.55, 19.13], [-7.75, 4.98, 20.94], [-4.63, 8.04, 20.94], [-6.19, 7.47, 21.81], [-6.21, 5.57, 21.86], [-6.2, 5.02, 23.72], [-3.08, 8.07, 23.69], [-4.64, 7.35, 24.31], [-4.64, 5.59, 24.47], [-6.21, 9.81, 7.74], [-6.2, 8.06, 7.55], [-7.75, 7.48, 8.31], [-7.76, 5.58, 8.38], [-7.76, 9.92, 10.22], [-7.76, 8.04, 10.19], [-9.31, 7.46, 11.07], [-6.2, 10.53, 11.07], [-6.2, 9.94, 12.87], [-6.2, 8.04, 12.87], [-7.75, 7.45, 13.76], [-7.75, 5.55, 13.76], [-7.75, 9.94, 15.55], [-7.75, 8.04, 15.55], [-9.3, 7.45, 16.45], [-6.2, 10.52, 16.45], [-6.2, 9.94, 18.24], [-6.2, 8.04, 18.24], [-7.75, 7.45, 19.13], [-7.75, 5.55, 19.13], [-7.75, 9.97, 20.95], [-7.75, 8.06, 20.94], [-9.32, 7.48, 21.82], [-6.18, 10.57, 21.81], [-6.18, 10.1, 23.66], [-6.13, 8.18, 23.62], [-7.75, 7.68, 24.34], [-7.74, 5.82, 24.48], [-3.1, 4.84, 7.74], [-3.1, 3.09, 7.55], [-1.55, 7.48, 8.31], [-1.55, 5.58, 8.38], [-4.65, 4.95, 10.22], [-4.65, 3.06, 10.19], [-3.1, 7.46, 11.07], [-3.1, 5.56, 11.07], [-3.1, 4.96, 12.87], [-3.1, 3.07, 12.87], [-1.55, 7.45, 13.76], [-1.55, 5.55, 13.76], [-4.65, 4.96, 15.55], [-4.65, 3.07, 15.55], [-3.1, 7.45, 16.45], [-3.1, 5.55, 16.45], [-3.1, 4.96, 18.24], [-3.1, 3.07, 18.24], [-1.55, 7.45, 19.13], [-1.55, 5.55, 19.13], [-4.66, 4.97, 20.95], [-4.65, 3.06, 20.95], [-3.09, 7.43, 21.83], [-3.1, 5.53, 21.84], [-3.15, 4.89, 23.66], [-3.14, 2.98, 23.72], [-1.59, 7.25, 24.48], [-1.54, 5.41, 24.44], [-12.41, 14.78, 7.74], [-12.41, 13.03, 7.55], [1.55, 2.5, 8.31], [-13.96, 10.55, 8.38], [1.55, 4.95, 10.22], [1.55, 3.06, 10.19], [-0.0, 2.49, 11.07], [-0.0, 0.59, 11.07], [-12.41, 14.91, 12.87], [-12.41, 13.01, 12.87], [-13.96, 12.42, 13.76], [-13.96, 10.52, 13.76], [1.55, 4.96, 15.55], [1.55, 3.07, 15.55], [0.0, 2.48, 16.45], [0.0, 0.58, 16.45], [-12.41, 14.91, 18.24], [-12.41, 13.01, 18.24], [-13.96, 12.42, 19.13], [-13.96, 10.52, 19.13], [1.56, 4.96, 20.93], [1.53, 3.07, 20.92], [-0.0, 2.43, 21.81], [0.03, 0.56, 21.81], [-15.47, 9.94, 23.66], [-12.39, 13.02, 23.56], [-13.91, 12.39, 24.42], [-13.88, 10.54, 24.5], [-0.0, 4.84, 7.74], [-0.0, 3.09, 7.55], [-1.55, 2.5, 8.31], [1.55, 5.58, 8.38], [-1.55, 4.95, 10.22], [-1.55, 3.06, 10.19], [-3.1, 2.49, 11.07], [-0.0, 5.56, 11.07], [0.0, 4.96, 12.87], [0.0, 3.07, 12.87], [-1.55, 2.48, 13.76], [1.55, 5.55, 13.76], [-1.55, 4.96, 15.55], [-1.55, 3.07, 15.55], [-3.1, 2.48, 16.45], [0.0, 5.55, 16.45], [0.0, 4.96, 18.24], [0.0, 3.07, 18.24], [-1.55, 2.48, 19.13], [1.55, 5.55, 19.13], [-1.57, 4.94, 20.93], [-1.57, 3.04, 20.95], [-3.12, 2.43, 21.84], [-0.02, 5.51, 21.79], [0.02, 4.86, 23.58], [-0.02, 2.97, 23.65], [-1.55, 2.2, 24.42], [1.54, 5.4, 24.35], [-2.89, 8.0, 42.9], [-5.26, 7.51, 42.85], [-8.79, 6.83, 42.85], [-4.43, 5.51, 41.25], [-5.47, 9.66, 41.25], [-6.5, 5.09, 39.68], [-7.54, 9.26, 39.67], [-2.88, 8.0, 38.14], [-7.02, 7.17, 38.14], [-4.95, 7.59, 36.58], [-9.09, 6.76, 36.58], [-4.43, 5.52, 35.05], [-5.47, 9.66, 35.05], [-6.5, 5.1, 33.49], [-7.53, 9.25, 33.49], [-2.88, 8.0, 31.95], [-7.02, 7.17, 31.95], [-4.99, 7.59, 30.52], [-9.12, 6.7, 30.36], [-4.4, 5.61, 28.99], [-5.56, 9.51, 28.88], [-6.37, 4.59, 27.68], [-7.53, 8.82, 27.11], [-7.56, 6.25, 26.41], [2.28, 4.68, 42.9], [-0.09, 4.19, 42.85], [-3.62, 3.52, 42.85], [0.74, 2.2, 41.25], [-0.3, 6.34, 41.25], [-1.33, 1.77, 39.68], [-2.37, 5.95, 39.67], [2.29, 4.69, 38.14], [-1.85, 3.86, 38.14], [0.22, 4.27, 36.58], [-3.92, 3.45, 36.58], [0.74, 2.2, 35.05], [-0.3, 6.35, 35.05], [-1.33, 1.79, 33.49], [-2.37, 5.93, 33.49], [2.29, 4.69, 31.95], [-1.85, 3.86, 31.95], [0.24, 4.36, 30.36], [-3.88, 3.52, 30.48], [0.82, 2.31, 28.82], [-0.23, 6.52, 28.88], [-1.31, 2.12, 27.21], [-2.4, 6.42, 27.46], [-1.54, 4.49, 26.2], [-8.06, 11.31, 42.9], [-10.43, 10.82, 42.85], [-13.96, 10.15, 42.85], [-9.6, 8.83, 41.25], [-10.64, 12.97, 41.25], [-11.67, 8.4, 39.68], [-12.71, 12.57, 39.67], [-8.05, 11.32, 38.14], [-12.19, 10.49, 38.14], [-10.12, 10.9, 36.58], [-14.25, 10.07, 36.58], [-9.6, 8.83, 35.05], [-10.64, 12.97, 35.05], [-11.67, 8.42, 33.49], [-12.7, 12.56, 33.49], [-8.05, 11.32, 31.95], [-12.19, 10.49, 31.95], [-10.12, 10.84, 30.31], [-14.25, 10.09, 30.31], [-9.61, 8.73, 28.74], [-10.64, 12.92, 28.78], [-11.65, 8.19, 27.13], [-12.76, 12.81, 27.12], [-12.35, 10.44, 26.07]], "largest_force_eV_per_A": 0.06}, "notes_on_the_results": {"warnings": ["ZnTe's bare levels, and so the dipole, are those of its partly filled plane, and may be far from a real surface's. So may the line-up, where the crystals hardly bond.", "The joined cell has rearranged, moving an atom of Zn in ZnTe by 1.2 Å, and another search could end elsewhere.", "Alone, the slab of ZnTe has rearranged, moving an atom of Zn by 1.4 Å. Its bare levels are that slab's, and the work is measured against it."]}, "run_times": ["structure search with the learned potential PET-MAD and D3 (268 atoms): 377 s on 16 vCPUs (Intel Xeon).", "r²SCAN+rVV10 potentials and edges of a bulk crystal in our DFT code, 2 runs (2 to 4 atoms): 4 s each on 16 vCPUs (AMD EPYC).", "HSE06 band edges of a bulk crystal in our DFT code, 2 runs (2 to 4 atoms): 8 to 26 s each on 16 vCPUs (Intel Xeon).", "r²SCAN+rVV10 relaxation of a slab in our DFT code, 5 runs (72 to 268 atoms): 81 to 2,106 s each on 16 vCPUs (AMD EPYC, Intel Xeon).", "r²SCAN+rVV10 single point of a slab in our DFT code, 5 runs (72 to 268 atoms): 65 to 718 s each on 16 vCPUs (AMD EPYC, Intel Xeon)."]}